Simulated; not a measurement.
{"property": "how strain changes a point defect's energies", "host": "4H-SiC", "formula": "SiC", "defect": "Al on a site of Si paired with Mg on a site of Si", "symbol": "Al_Si–Mg_Si", "method": "Plane-wave PAW DFT, in a supercell of 400 sites with one k-point at Γ, Gaussian smearing of 0.01 eV and no symmetry, at 0 K and without vibrations, dispersion or spin–orbit coupling. Each charge starts from its own lowest site, structure and spin, which a search of many sites, rebonded shapes and random moves had found in r²SCAN and HSE06, without strain and with an older build. HSE06 relaxed the atoms to 0.005 eV/Å without strain, and to 0.01 at each strain of the series. DD-r²SCAN and r²SCAN each moved the atoms again, without strain. Each method has its own lattice and elastic constants, and its cutoff's middle is 390 eV in HSE06, 450 eV in DD-r²SCAN and 450 eV in r²SCAN. DD-r²SCAN is a dielectric-dependent global hybrid on r²SCAN, whose 15.1% of exact exchange is the inverse of r²SCAN's optical permittivity. G₀W₀ gives only the slope of the host's gap, on r²SCAN's orbitals and lattice and among 6×6×2 k-points. Each relaxed cell was searched for lower electronic states, with an open shell's net spin held. A strained one starts from the unstrained structure and magnetic order, so another form may come lower under strain. Dipoles come from the stress less the perfect supercell's, averaged over the defect's own symmetry. Charged formation energies have Kumagai and Oba's correction, with r²SCAN's static permittivity and its slope in the strain. Their dipoles take the band edge's own slope, in place of the program's estimated offset.", "known_error": "Against measurements, and as a share of their mean size, HSE06 missed the volumes of 12 dopants in Si, Ge, GaAs and diamond by 20% on average, the pressure shifts of 16 levels in Si, Ge, GaAs and InP by 19%, and the traceless dipoles of 6 defects in Si and diamond by 26%, with every clear sign right. Most of those levels' shifts are largely the band's own. No other host was checked, and so no oxide or nitride.", "definitions": "Strain and stress are positive in tension. The conventional cell's a lies along x and its b in the plane of x and y, and tensors are listed as xx, yy, zz, yz, xz and xy. The elastic dipole is minus the formation energy's slope in the strain, with the atoms' chemical potentials fixed. The relaxation volume is that energy's slope in the pressure, where 1 Å³ is 6.24 meV/GPa. It's the crystal's change of volume at a fixed number of sites. An atom's listed neighbours are only its nearest, and may leave out bonds that are over about a tenth longer. A charged defect's values depend on where its electrons go, and have the Fermi level tied to the valence band's top unless they name the conduction band. Where a strain splits either edge, dipoles and slopes take its mean, while the series takes the highest valence state and the lowest conduction one. Under biaxial strain the crystal is a film on the named plane with a free face, and under uniaxial stress a bar along the named direction with free sides, both by linear elasticity. Slopes are for the printed orientation under each equivalent plane or direction. The series takes at each sign the one that lowers the energy most, as if the defect could turn. Each charge is oriented and turned by itself, so the difference of two charges' printed slopes needn't be a level's. The values hold only for the printed form and its copies under the host's symmetry. Any form on an unlike site or along an unlike bond (basal instead of along c, or the reverse) wasn't strained, though it can lie close in energy and have slopes of the other sign.", "notes": ["At the charge 0: Another spin lay close in the search, so the spin is uncertain.", "At the charge -1: Another spin lay close in the search, so the spin is uncertain.", "At the charge -2: In the search this pair lay above its separated parts at every Fermi level, so it isn't bound, and would last only while they can't move.", "By the search it can also take the charge -3, at which it wasn't strained."], "host_crystal": {"space_group": "P6_3mc", "a_b_c_Å": {"HSE06": [3.073, 3.073, 10.056], "DD-r²SCAN": [3.069, 3.069, 10.048], "r²SCAN": [3.078, 3.078, 10.077]}, "volume_per_atom_Å3": {"HSE06": 10.28, "DD-r²SCAN": 10.25, "r²SCAN": 10.33}, "bulk_modulus_GPa": {"HSE06": 233, "DD-r²SCAN": 235, "r²SCAN": 227}, "elastic_constants_in_HSE06_GPa": {"C11": 528, "C12": 115, "C13": 58, "C33": 577, "C44": 171, "C66": 207}, "band_gap_eV": {"HSE06": 3.15, "DD-r²SCAN": 3.51, "r²SCAN": 2.61}, "gap_under_pressure_meV_per_GPa": {"HSE06": 2.4, "DD-r²SCAN": 3.0, "r²SCAN": 2.2, "G₀W₀": 4.4}, "dipole_to_add_per_unit_charge_for_the_conduction_band_in_HSE06_eV": [-2.6, -2.6, 6.7, 0.0, 0.0, 0.0]}, "states": [{"charge": 0, "net_spin_μB": 3, "structure_in_HSE06": {"point_group_within_0.04_Å": "m", "in_words": "One Al has 4 C at 1.96 to 1.99 Å, and lies on a site of Si, which in the perfect crystal has 4 neighbours at a mean 1.88 Å. One Mg has 4 C at 2.09 to 2.13 Å, and lies on a site of Si, which in the perfect crystal has 4 neighbours at a mean 1.89 Å. The largest moments, in μB, are 0.46 on C, 0.39 on C, 0.35 on C and 0.35 on C.", "nearest_atoms_Å": ["Mg 0.00 -0.89 -1.24", "Al 0.00 0.89 1.24", "C 1.62 1.78 0.59", "C -1.62 1.78 0.59", "C 0.00 -1.03 0.85", "C 0.00 0.83 3.23", "C 0.00 1.09 -1.98", "C 1.71 -1.93 -1.97", "C -1.71 -1.93 -1.97"]}, "Bader_charges_and_volumes_in_HSE06": "Al +2.38 e and 4.1 Å³; Mg +1.60 e and 5.4 Å³; the perfect host's C -2.87 e and 16.3 Å³; the perfect host's Si +2.87 e and 4.3 Å³", "elastic_dipole_eV": {"HSE06": [15.9, 16.9, 15.6, -1.8, 0.0, 0.0], "DD-r²SCAN": [15.9, 17.0, 15.7, -1.8, 0.0, 0.0], "r²SCAN": [15.3, 16.2, 14.8, -1.7, 0.0, 0.0]}, "relaxation_volume_Å3": {"HSE06": 11.1, "DD-r²SCAN": 11.0, "r²SCAN": 10.9}, "slopes_of_the_formation_energy": {"meV_per_%_of_biaxial_strain": {"(0 0 1)": {"HSE06": -296, "DD-r²SCAN": -300, "r²SCAN": -289}}, "meV_per_%_of_strain_under_uniaxial_stress": {"[1 0 0]": {"HSE06": -111, "DD-r²SCAN": -113, "r²SCAN": -110}, "[1 1 0], [0 1 0]": {"HSE06": -120, "DD-r²SCAN": -123, "r²SCAN": -118}}}}, {"charge": -1, "net_spin_μB": 2, "structure_in_HSE06": {"point_group_within_0.04_Å": "m", "in_words": "One Al has 4 C at 1.96 to 1.99 Å, and lies on a site of Si, which in the perfect crystal has 4 neighbours at a mean 1.88 Å. One Mg has 4 C at 2.06 to 2.15 Å, and lies on a site of Si, which in the perfect crystal has 4 neighbours at a mean 1.89 Å. The largest moments, in μB, are 0.48 on C, 0.43 on C and 0.12 on Mg.", "nearest_atoms_Å": ["Mg 0.00 -0.91 -1.25", "Al 0.00 0.91 1.25", "C 0.00 -1.01 0.88", "C 1.63 1.79 0.60", "C -1.63 1.79 0.60", "C 0.00 0.84 3.24", "C 1.69 -1.88 -1.93", "C -1.69 -1.88 -1.93", "C 0.00 1.12 -1.97"]}, "Bader_charges_and_volumes_in_HSE06": "Al +2.38 e and 4.1 Å³; Mg +1.62 e and 5.2 Å³", "elastic_dipole_eV": {"HSE06": [19.4, 13.8, 15.9, -1.5, 0.0, 0.0], "DD-r²SCAN": [19.6, 13.8, 16.1, -1.4, 0.0, 0.0], "r²SCAN": [18.9, 12.9, 15.3, -1.3, 0.0, 0.0]}, "relaxation_volume_Å3": {"HSE06": 11.3, "DD-r²SCAN": 11.3, "r²SCAN": 11.1}, "relaxation_volume_with_the_Fermi_level_at_the_conduction_band_Å3": {"HSE06": 10.9, "DD-r²SCAN": 10.8, "r²SCAN": 10.7}, "slopes_of_the_formation_energy": {"meV_per_%_of_biaxial_strain": {"(0 0 1)": {"HSE06": -300, "DD-r²SCAN": -305, "r²SCAN": -291}}, "meV_per_%_of_strain_under_uniaxial_stress": {"[1 0 0]": {"HSE06": -153, "DD-r²SCAN": -157, "r²SCAN": -152}, "[1 1 0], [0 1 0]": {"HSE06": -102, "DD-r²SCAN": -104, "r²SCAN": -99}}}}, {"charge": -2, "net_spin_μB": 1, "structure_in_HSE06": {"point_group_within_0.04_Å": "m", "in_words": "One Mg has 4 C at 2.06 to 2.15 Å, and lies on a site of Si, which in the perfect crystal has 4 neighbours at a mean 1.88 Å. One Al has 4 C at 1.96 to 1.97 Å, and lies on a site of Si, which in the perfect crystal has 4 neighbours at a mean 1.89 Å. The largest moments, in μB, are 0.47 on C.", "nearest_atoms_Å": ["Al 0.00 -0.90 -1.25", "Mg 0.00 0.90 1.25", "C 0.00 -1.18 0.69", "C 0.00 0.97 -1.86", "C 1.62 -1.84 -1.88", "C -1.62 -1.84 -1.88", "C 1.71 1.84 0.59", "C -1.71 1.84 0.59", "C 0.00 0.84 3.35"]}, "Bader_charges_and_volumes_in_HSE06": "Mg +1.63 e and 5.0 Å³; Al +2.37 e and 4.1 Å³", "elastic_dipole_eV": {"HSE06": [17.0, 13.0, 20.6, -2.1, 0.0, 0.0], "DD-r²SCAN": [17.2, 13.1, 20.8, -2.1, 0.0, 0.0], "r²SCAN": [16.3, 11.9, 20.2, -1.9, 0.0, 0.0]}, "relaxation_volume_Å3": {"HSE06": 11.6, "DD-r²SCAN": 11.6, "r²SCAN": 11.4}, "relaxation_volume_with_the_Fermi_level_at_the_conduction_band_Å3": {"HSE06": 10.9, "DD-r²SCAN": 10.6, "r²SCAN": 10.7}, "slopes_of_the_formation_energy": {"meV_per_%_of_biaxial_strain": {"(0 0 1)": {"HSE06": -258, "DD-r²SCAN": -264, "r²SCAN": -246}}, "meV_per_%_of_strain_under_uniaxial_stress": {"[1 0 0]": {"HSE06": -126, "DD-r²SCAN": -130, "r²SCAN": -124}, "[1 1 0], [0 1 0]": {"HSE06": -90, "DD-r²SCAN": -93, "r²SCAN": -85}}}}], "levels": [{"transition": "(0/-1)", "above_the_valence_band_eV": {"HSE06": 0.74, "DD-r²SCAN": 0.86, "r²SCAN": 0.48}, "growth_of_its_distance_from_the_valence_band_meV_per_GPa": {"HSE06": 1, "DD-r²SCAN": 1, "r²SCAN": 1}, "growth_of_its_distance_from_the_conduction_band_meV_per_GPa": {"HSE06": 1, "DD-r²SCAN": 2, "r²SCAN": 1}}, {"transition": "(-1/-2)", "notes": ["These charges' lowest forms are different centres, on unlike sites, along unlike axes or with their parts exchanged. So this level and its shifts hold only if the defect can move from one to the other."], "above_the_valence_band_eV": {"HSE06": 1.05, "DD-r²SCAN": 1.2, "r²SCAN": 0.76}, "growth_of_its_distance_from_the_valence_band_meV_per_GPa": {"HSE06": 2, "DD-r²SCAN": 2, "r²SCAN": 2}, "growth_of_its_distance_from_the_conduction_band_meV_per_GPa": {"HSE06": 0, "DD-r²SCAN": 1, "r²SCAN": 0}}], "agreement_of_the_methods": "Each of the defect's volumes and slopes has 3 methods. Of the 14 that aren't close to zero, they agree on every sign, and their range is a median 3% of the largest size.", "series_in_HSE06": {"hydrostatic_pressure": {"volume_change_%": [-1.5, 0.0, 1.5], "pressure_GPa": [3.6, 0.0, -3.38], "band_gap_eV": [3.154, 3.146, 3.137], "charge_0": {"change_in_formation_energy_meV": [242, 0, -241], "mean_distance_from_Al_to_its_4_nearest_C_Å": [1.957, 1.968, 1.978], "mean_distance_from_Mg_to_its_4_nearest_C_Å": [2.102, 2.116, 2.13]}, "charge_-1": {"change_in_formation_energy_meV": [246, 0, -245], "mean_distance_from_Al_to_its_4_nearest_C_Å": [1.956, 1.967, 1.978], "mean_distance_from_Mg_to_its_4_nearest_C_Å": [2.087, 2.1, 2.114]}, "charge_-2": {"change_in_formation_energy_meV": [254, 0, -253], "mean_distance_from_Mg_to_its_4_nearest_C_Å": [2.081, 2.094, 2.107], "mean_distance_from_Al_to_its_4_nearest_C_Å": [1.958, 1.968, 1.979]}, "(0/-1)_above_the_valence_band_eV": [0.739, 0.735, 0.731], "(-1/-2)_between_different_centres_above_the_valence_band_eV": [1.057, 1.049, 1.041]}, "biaxial_strain_on_(0 0 1)": {"strain_%": [-2.0, -1.0, 0.0, 1.0, 2.0], "stress_GPa": [-13.71, -6.58, 0.0, 6.06, 11.62], "volume_change_per_unit_strain": 1.8, "band_gap_eV": [2.986, 3.073, 3.146, 3.145, 3.042], "rise_of_the_valence_top_beyond_its_mean_slope_meV": [14, 3, 0, 62, 158], "charge_0": {"change_in_formation_energy_meV": [559, 289, 0, -303, -617], "mean_distance_from_Al_to_its_4_nearest_C_Å": [1.94, 1.954, 1.968, 1.982, 1.996], "mean_distance_from_Mg_to_its_4_nearest_C_Å": [2.084, 2.1, 2.116, 2.132, 2.149]}, "charge_-1": {"change_in_formation_energy_meV": [565, 292, 0, -366, -772], "mean_distance_from_Al_to_its_4_nearest_C_Å": [1.939, 1.953, 1.967, 1.981, 1.995], "mean_distance_from_Mg_to_its_4_nearest_C_Å": [2.07, 2.085, 2.1, 2.116, 2.132]}, "charge_-2": {"change_in_formation_energy_meV": [457, 244, 0, -389, -856], "mean_distance_from_Mg_to_its_4_nearest_C_Å": [2.06, 2.077, 2.094, 2.112, 2.13], "mean_distance_from_Al_to_its_4_nearest_C_Å": [1.94, 1.954, 1.968, 1.982, 1.997]}, "(0/-1)_above_the_valence_band_eV": [0.741, 0.738, 0.735, 0.672, 0.58], "(-1/-2)_between_different_centres_above_the_valence_band_eV": [0.942, 1.001, 1.049, 1.026, 0.965]}, "uniaxial_stress_along_[1 0 0]_unless_another_is_named": {"strain_%": [-1.0, 0.0, 1.0], "stress_GPa": [-5.12, 0.0, 4.87], "volume_change_per_unit_strain": 0.71, "band_gap_eV": [3.04, 3.146, 3.068], "rise_of_the_valence_top_beyond_its_mean_slope_meV": [55, 0, 50], "charge_0": {"direction": ["[1 0 0]", null, "[1 1 0]"], "change_in_formation_energy_meV": [103, 0, -128], "mean_distance_from_Al_to_its_4_nearest_C_Å": [1.962, 1.968, 1.973], "mean_distance_from_Mg_to_its_4_nearest_C_Å": [2.109, 2.116, 2.122]}, "charge_-1": {"direction": ["[1 1 0]", null, "[1 0 0]"], "change_in_formation_energy_meV": [36, 0, -205], "mean_distance_from_Al_to_its_4_nearest_C_Å": [1.962, 1.967, 1.973], "mean_distance_from_Mg_to_its_4_nearest_C_Å": [2.094, 2.1, 2.106]}, "charge_-2": {"direction": ["[1 1 0]", null, "[1 0 0]"], "change_in_formation_energy_meV": [-28, 0, -229], "mean_distance_from_Mg_to_its_4_nearest_C_Å": [2.087, 2.094, 2.101], "mean_distance_from_Al_to_its_4_nearest_C_Å": [1.962, 1.968, 1.974]}, "(0/-1)_above_the_valence_band_eV": [0.667, 0.735, 0.658], "(-1/-2)_between_different_centres_above_the_valence_band_eV": [0.985, 1.049, 1.025]}}, "run_times": ["HSE06 relaxation and search for lower states of the perfect supercell, in the DFT code (400 atoms): 36 s on one H200.", "HSE06 relaxation and search for lower states, in the DFT code, 3 runs (400 atoms): 33 to 50 s each on one H100.", "HSE06 relaxations and searches for lower states under strain of the perfect supercell, in the DFT code, 3 runs (400 atoms): 63 to 113 s each on one H200.", "HSE06 relaxations and searches for lower states under strain of the perfect supercell, in the DFT code (400 atoms): 61 s on one H100.", "HSE06 relaxations and searches for lower states under strain, in the DFT code, 3 runs (400 atoms): 216 to 343 s each on one H100.", "DD-r²SCAN relaxation and search for lower states of the perfect supercell, in the DFT code (400 atoms): 45 s on one H100.", "DD-r²SCAN relaxation and search for lower states, in the DFT code, 3 runs (400 atoms): 44 to 59 s each on one H100.", "r²SCAN relaxation and search for lower states of the perfect supercell, in the DFT code (400 atoms): 122 s on 16 vCPUs (AMD EPYC).", "r²SCAN relaxation and search for lower states, in the DFT code, 3 runs (400 atoms): 272 to 624 s each on 16 vCPUs (AMD EPYC 9755, Intel Xeon 6975P-C)."]}